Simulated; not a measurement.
{"formula": "Y6Mg5Ga", "space_group": "Cmmm", "property": "orbital make-up of the electronic states", "method": {"name": "r²SCAN, with Löwdin's projections of the states", "program": "our DFT code", "known_error": "In our tests on 61 crystals, our DFT code and VASP agreed within 0.05 eV on a centre and 1 point on a share nine times in ten, but another choice of orbitals often changes a share by 10 to 60% of itself, and typically moves a centre by 0.1 eV, or by 0.3 for an early metal's d and 0.7 for a metal's p."}, "notes": ["Our DFT code projects the states on free atoms' orbitals, made orthogonal by Löwdin's method, and our own script averages over energy, so counts and shares are approximate.", "A shell's centre is the mean energy of the middle 80% of its filled states, over all its element's atoms, and its marks are the means around their 10% and 90% points. Its count includes its share of the bonds, so a formally empty shell has one too.", "Energies are from the Fermi level, and states are counted down to −17 eV. A shell may have gaps between its marks, so its centre is a mean and needn't be a level. Weight in a distant band can pull a mark far out, and the centre too.", "Densities of states are of both spins, and are converged to about 5%, except beside narrow peaks and in dips. Those at the Fermi level are averaged over about 0.1 eV, so beside a steep edge they take in its tail.", "The rest of the states lies in shells that aren't named, such as most elements' outer s, or in no orbital, as between the atoms. Most metals' empty p shells aren't projected on, so their neighbours' counts and shares take in part of that weight.", "The d shell of Y is wide enough to take in part of the neighbours' states, so its weight in the filled states and at the Fermi level can be too high."], "structure": {"cell": {"a": 5.321, "b": 16.011, "c": 7.516}, "sites": [["Y", "4k", 0, 0, 0.2617], ["Y", "8n", 0, 0.3395, 0.2567], ["Mg", "2b", 0.5, 0, 0], ["Mg", "4i", 0, 0.169, 0], ["Mg", "4j", 0, 0.1742, 0.5], ["Ga", "2c", 0.5, 0, 0.5]], "relaxed_in": "r²SCAN", "starting_structure": "a guess, made by putting other elements into a known structure and scaling its cell"}, "values": {"filled_shells": {"Y 4d": {"electrons_per_atom": 2.4, "centre_eV": -1.19, "lower_mark_eV": -3.1, "upper_mark_eV": -0.1}, "Ga 4s": {"electrons_per_atom": 1.3, "centre_eV": -6.16, "lower_mark_eV": -6.7, "upper_mark_eV": -3.9}, "Ga 4p": {"electrons_per_atom": 2.8, "centre_eV": -1.73, "lower_mark_eV": -3.6, "upper_mark_eV": -0.5}}, "states_at_the_fermi_level_per_eV_per_atom": 1.01, "mean_states_per_eV_per_atom_in_ranges_from_the_fermi_level": {"−1.5 to 0 eV": 0.8, "−0.3 to 0 eV": 1.03, "0 to 0.3 eV": 0.78, "0 to 1.5 eV": 0.76}, "shares_at_the_fermi_level_percent": {"Y 4d": 78, "Ga 4p": 3, "the rest": 19}, "states_at_the_fermi_level_per_eV_per_atom_of_its_element": {"Y 4d": 1.58, "Ga 4s": 0.018, "Ga 4p": 0.31}}, "ground_state": {"method": "r²SCAN", "program": "our DFT code", "energy_above_hull_meV_per_atom": 19, "magnetic_order": "none"}, "notes_on_the_results": {"notes": ["Within 1.5 eV of the Fermi level the density of states, per eV and atom and averaged over about 0.1 eV, is highest (1.08) at −0.05 eV. It stays above half of that from −1.63 to +0.42 eV, which reaches beyond those 1.5 eV. Within 1.5 eV of the Fermi level it is lowest (0.50) at +0.75 eV."]}, "run_times": {"this_property": ["Our DFT code, r²SCAN single point with density of states (12 atoms, 245 k-points, 1,521-point k-mesh for the density of states): 42 s on 16 vCPUs (AMD EPYC)."]}}